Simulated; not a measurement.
{"material": "Fd-3m Si(100) on P-4m2 AlInP₂(100) [zincblende (110)]", "family": "junctions of semiconductors and insulators", "design": {"substrate": "AlInP2", "film": "Si", "fit": 1}, "method": "One abrupt interface between two stoichiometric slabs in vacuum, at 0 K, with the film strained to the substrate. Indices are on the axes of each space group's standard setting. Each crystal was relaxed beforehand in r²SCAN+rVV10 in VASP. The learned potential PET-MAD ranked its faces and endings, and with D3 chose the arrangement, and but for magnetic metals and some other magnets set the film's thinning and inner displacements and each slab's far face, which DFT holds as they are. r²SCAN+rVV10 in our DFT code (PAW, 480 eV, dipole correction) relaxed up to 6 Å on each side of the interface, and the same atoms of each slab alone, for up to three pairs of endings. The values are those of the pair with the highest work of separation less the cost of its two cuts, which is the potential's less what the bare slabs gain in DFT. Band edges are those of the unstrained bulk crystals in HSE06, plus any spin–orbit shift from r²SCAN in VASP, lined up by the atoms' potentials in each slab's middle, and followed to the interface along any field there.", "check_against_measurements": {"summary": "The valence offsets were compared with published measurements on 103 pairs, whatever face was measured, and the conduction offsets on 40, many of them derived from measured gaps. They were 0.91 and 0.93 eV off (root mean square). Half of the valence offsets were within 0.38 eV, but 19 missed by over 1 eV, and the worst by 3.9 eV. Sorted afterwards, those with a face that is said to be made neutral by a partly filled plane, or with a warning of a field, did no better than predicting no change, and those with a gap of over 6 eV were about 1.2 eV off. The work and the dipole are unchecked. About a fifth of the library was added after this comparison: most of its magnets, ordered alloys and semimetals, every crystal of over 24 atoms, and those with Pr, Nd or a noble gas.", "properties": {"valence offset": {"bar": "missed, with a mean error in a change of 0.92 eV, against a bar of 0.35 and 1.76 for predicting no change", "least_change_taken_as_resolved": "0.95 eV"}, "conduction offset": {"bar": "missed, with a mean error in a change of 0.70 eV, against a bar of 0.35 and 1.42 for predicting no change", "least_change_taken_as_resolved": "0.95 eV"}}}, "known_limit": "Our DFT code often warns that a k-mesh, which is shifted off Γ, lacks the crystal's symmetry. For 107 bulk crystals with that warning, the HSE06 gaps were within 0.1 eV of VASP's. Its effect on the slabs is untested.", "warnings": ["Under this face, AlInP₂'s ordered cell has planes with unlike shares of In and Al, where a random alloy's are alike. So its bare levels and the values belong to this ordering and ending, and needn't be the alloy's.", "AlInP₂ is a small ordered cell, which stands for a crystal whose mixed atoms are usually disordered. Its gap and band edges may differ from a random one's by a few tenths of an eV.", "Nothing tests how far the two crystals would react in time, or whether this interface could be grown. Other faces, endings or oxygen contents can give very different values."], "caution": "Some of these results are doubtful; see the notes after them.", "substrate": {"formula": "AlInP2", "space_group": "P-4m2", "lattice_lengths_A": [4.0, 4.0, 5.688], "face": "(100)", "cells_in_the_ending": 1, "outer_planes_before_relaxing": "InP, AlP at 2.0 Å", "on_the_relaxed_bare_face": "each element's outermost atom lies at a depth of 0.0 Å for P, 0.6 Å for In and 2.1 Å for Al", "hse06_gap_eV": 2.19, "r2scan_rvv10_gap_without_spin_orbit_coupling_eV": 1.84, "spin_orbit_coupling_included": true, "bare_ionisation_energy_eV": 5.78, "bare_electron_affinity_eV": 3.59}, "film": {"formula": "Si", "space_group": "Fd-3m", "lattice_lengths_A": [5.431, 5.431, 5.431], "face": "(100)", "cells_in_the_ending": 1, "outer_planes_before_relaxing": "Si, Si at 1.4 Å, Si at 2.7 Å", "note": "The lattice lengths are the unstrained crystal's, and the bare levels the strained film's.", "hse06_gap_eV": 1.12, "r2scan_rvv10_gap_without_spin_orbit_coupling_eV": 0.72, "spin_orbit_coupling_included": false, "bare_ionisation_energy_eV": 5.5, "bare_electron_affinity_eV": 4.39}, "fit": "3 cells of Si(100) on 2 of AlInP₂(100), with [011] along [010], in 45.5 Å² and 97 atoms; the film is strained by +4.2% and −1.3% in the plane and −1.2% along its normal", "values": {"valence_offset_eV": 0.41, "conduction_offset_eV": -0.66, "work_of_separation_J_per_m2": 1.88, "shortest_distance_across_A": 2.21, "interface_dipole_eV": 0.13, "alignment": "straddling (type I), with the lower conduction edge in Si and the higher valence edge in Si"}, "standard_errors": {}, "definitions": {"valence_offset_eV": "The film's valence edge less the substrate's.", "conduction_offset_eV": "The film's conduction edge less the substrate's.", "work_of_separation_J_per_m2": "The energy to part the interface into two relaxed slabs, with the film still strained.", "shortest_distance_across_A": "The shortest distance between an atom of the substrate and one of the film.", "interface_dipole_eV": "How far joining raises the film's levels against the substrate's, from where a common vacuum level puts them."}, "search": ["the learned potential PET-MAD, with D3's dispersion, relaxed 32 placings of 2 pairs of endings, and has a work of separation of 1.78 J/m² for this one", "AlInP₂ ends, before relaxing and in one cell of its face, in InP, AlP at 2.0 Å", "Si ends, before relaxing and in one cell of its face, in Si, Si at 1.4 Å, Si at 2.7 Å", "AlInP₂'s indices are on its ordered cell's axes, and its (100) is the (110) face of its parent zincblende", "the far face of Si, away from the interface, is capped with hydrogen, which the count of atoms includes"], "other_endings": ["in the same DFT with AlInP₂ ending in AlP, InP at 2.0 Å, which ranks 0.11 J/m² behind: valence offset +0.52 eV, conduction offset −0.55 eV, dipole +0.06 eV and work of separation 1.77 J/m², with a bare ionisation energy of 5.96 eV for AlInP₂ and Si–P nearest across (its joined cell's furthest atom, of Al, moved 0.58 Å; less sure, for next to no gap in the joined cell and states deep in a bare slab's gap)"], "bonding": "shortest distance across 2.21 Å (Si–P, the film's atom first); contacts within 1.17 times their covalent radii and 0.7 Å of both atoms' shortest: Si–P 4.4 per nm² at 2.21–2.29 Å, Si–In 6.6 per nm² at 2.66–2.79 Å", "structure": {"cell_A": [[4.0, 0.0, 0.0], [0.0, 11.376, 0.0], [0.0, 0.0, 56.0]], "symbols": "Al P In P Al P In P Al P In P Al P In P Al P In P Al P In P Al P In P Al P In P Al P In P Al P In P Si Si Si Si Si Si Si Si Si Si Si Si Si Si Si Si Si H H Si Si Si Si Si Si Si Si Si Si Si Si Si Si Si Si Si H H Si Si Si Si Si Si Si Si Si Si Si Si Si Si Si Si Si H H", "substrate_atoms": 40, "positions_from_the_learned_potential_A": [[2.0, 2.47, 7.24], [4.0, 1.45, 6.56], [0.0, 0.02, 8.69], [2.0, 4.16, 8.85], [2.0, 2.83, 10.83], [0.0, 1.53, 10.77], [0.0, 0.0, 12.8], [2.0, 4.14, 12.8], [2.0, 2.84, 14.8], [0.0, 1.55, 14.8], [0.0, 0.0, 16.8], [2.0, 4.14, 16.8], [2.0, 2.84, 18.8], [0.0, 1.55, 18.8], [0.0, 11.27, 20.74], [2.0, 4.27, 20.72], [2.0, 2.81, 22.53], [4.0, 1.59, 22.57], [4.0, 0.69, 24.93], [2.01, 3.79, 24.65], [2.0, 8.16, 7.24], [4.0, 7.14, 6.56], [0.0, 5.71, 8.69], [2.0, 9.85, 8.85], [2.0, 8.52, 10.83], [0.0, 7.21, 10.77], [0.0, 5.69, 12.8], [2.0, 9.83, 12.8], [2.0, 8.53, 14.8], [0.0, 7.24, 14.8], [0.0, 5.69, 16.8], [2.0, 9.83, 16.8], [2.0, 8.53, 18.8], [0.0, 7.24, 18.8], [3.99, 5.8, 20.88], [2.0, 9.73, 20.85], [2.0, 8.55, 22.94], [3.99, 7.23, 23.03], [3.94, 5.61, 25.06], [2.02, 10.29, 24.64], [1.86, 6.51, 48.04], [3.86, 6.2, 46.81], [3.86, 8.09, 45.43], [1.86, 8.12, 44.13], [1.85, 6.22, 42.75], [3.85, 6.22, 41.45], [3.85, 8.11, 40.07], [1.85, 8.11, 38.76], [1.85, 6.22, 37.39], [3.85, 6.22, 36.08], [3.85, 8.11, 34.7], [1.85, 8.11, 33.4], [1.85, 6.22, 32.02], [3.84, 6.19, 30.72], [3.85, 8.12, 29.39], [1.85, 8.06, 28.09], [1.9, 6.2, 26.72], [1.86, 6.0, 49.44], [1.85, 7.99, 48.22], [1.86, 2.72, 48.04], [3.86, 2.4, 46.81], [3.86, 4.3, 45.43], [1.86, 4.32, 44.13], [1.85, 2.43, 42.75], [3.85, 2.43, 41.45], [3.85, 4.32, 40.07], [1.85, 4.32, 38.76], [1.85, 2.43, 37.39], [3.85, 2.43, 36.08], [3.85, 4.32, 34.7], [1.85, 4.32, 33.4], [1.85, 2.43, 32.02], [3.86, 2.42, 30.73], [3.73, 4.28, 29.35], [1.7, 4.27, 28.03], [1.56, 2.46, 26.44], [1.86, 2.21, 49.44], [1.85, 4.2, 48.22], [1.86, 10.31, 48.04], [3.86, 9.99, 46.81], [3.86, 0.51, 45.43], [1.86, 0.53, 44.13], [1.85, 10.01, 42.75], [3.85, 10.01, 41.45], [3.85, 0.53, 40.07], [1.85, 0.53, 38.76], [1.85, 10.01, 37.39], [3.85, 10.01, 36.08], [3.85, 0.53, 34.7], [1.85, 0.53, 33.4], [1.85, 10.01, 32.02], [3.87, 10.05, 30.7], [3.97, 0.58, 29.28], [2.01, 0.61, 27.93], [1.96, 9.96, 26.8], [1.86, 9.8, 49.44], [1.85, 0.41, 48.22]], "relaxed_positions_A": [[2.0, 2.47, 7.24], [4.0, 1.45, 6.56], [0.0, 0.02, 8.69], [2.0, 4.16, 8.85], [2.0, 2.83, 10.83], [0.0, 1.53, 10.77], [0.0, 0.0, 12.8], [2.0, 4.14, 12.8], [2.0, 2.84, 14.8], [0.0, 1.55, 14.8], [0.0, 0.0, 16.8], [2.0, 4.14, 16.8], [2.0, 2.84, 18.8], [0.0, 1.55, 18.8], [-0.0, 11.27, 20.75], [2.0, 4.26, 20.72], [1.99, 2.81, 22.55], [3.99, 1.59, 22.58], [4.06, 0.6, 24.91], [2.0, 3.78, 24.69], [2.0, 8.16, 7.24], [4.0, 7.14, 6.56], [0.0, 5.71, 8.69], [2.0, 9.85, 8.85], [2.0, 8.52, 10.83], [0.0, 7.21, 10.77], [0.0, 5.69, 12.8], [2.0, 9.83, 12.8], [2.0, 8.53, 14.8], [0.0, 7.24, 14.8], [0.0, 5.69, 16.8], [2.0, 9.83, 16.8], [2.0, 8.53, 18.8], [0.0, 7.24, 18.8], [4.0, 5.79, 20.88], [2.0, 9.73, 20.85], [2.0, 8.54, 22.94], [4.0, 7.2, 23.02], [3.94, 5.58, 25.05], [2.06, 10.28, 24.65], [1.86, 6.55, 48.09], [3.86, 6.23, 46.85], [3.86, 8.13, 45.47], [1.86, 8.15, 44.17], [1.86, 6.26, 42.79], [3.86, 6.26, 41.49], [3.86, 8.15, 40.11], [1.86, 8.15, 38.81], [1.86, 6.26, 37.43], [3.86, 6.26, 36.13], [3.86, 8.15, 34.75], [1.86, 8.15, 33.44], [1.86, 6.26, 32.06], [3.84, 6.23, 30.76], [3.87, 8.14, 29.42], [1.88, 8.08, 28.12], [1.89, 6.22, 26.74], [1.87, 6.04, 49.48], [1.86, 8.03, 48.27], [1.86, 2.76, 48.09], [3.86, 2.44, 46.85], [3.86, 4.34, 45.47], [1.86, 4.36, 44.17], [1.86, 2.47, 42.79], [3.86, 2.47, 41.49], [3.86, 4.36, 40.11], [1.86, 4.36, 38.81], [1.86, 2.47, 37.43], [3.86, 2.47, 36.13], [3.86, 4.36, 34.75], [1.86, 4.36, 33.44], [1.86, 2.47, 32.06], [3.86, 2.45, 30.76], [3.71, 4.32, 29.38], [1.67, 4.29, 28.05], [1.44, 2.45, 26.47], [1.87, 2.25, 49.48], [1.86, 4.24, 48.27], [1.86, 10.34, 48.09], [3.86, 10.03, 46.85], [3.86, 0.55, 45.47], [1.86, 0.57, 44.17], [1.86, 10.05, 42.79], [3.86, 10.05, 41.49], [3.86, 0.57, 40.11], [1.86, 0.57, 38.81], [1.86, 10.05, 37.43], [3.86, 10.05, 36.13], [3.86, 0.57, 34.75], [1.86, 0.57, 33.44], [1.86, 10.05, 32.06], [3.88, 10.09, 30.72], [4.0, 0.62, 29.3], [2.04, 0.65, 27.94], [2.0, 9.99, 26.84], [1.87, 9.83, 49.48], [1.86, 0.44, 48.27]], "largest_force_eV_per_A": 0.025}, "notes_on_the_results": {"warnings": ["Alone, the slab of Si has states deep in its gap, as a face that isn't fully reconstructed does. Its bare levels, the dipole and the work may therefore be far from a real surface's, and so may the line-up where the crystals hardly bond.", "The joined cell has next to no gap in r²SCAN, so the offsets depend on how the states there are filled."]}, "run_times": ["structure search with the learned potential PET-MAD and D3 (97 atoms): 121 s on 16 vCPUs (Intel Xeon).", "r²SCAN+rVV10 potentials and edges of a bulk crystal in our DFT code, 2 runs (2 to 4 atoms): 5 s each on 16 vCPUs (AMD EPYC, Intel Xeon).", "HSE06 band edges of a bulk crystal in our DFT code, 2 runs (2 to 4 atoms): 6 to 7 s each on 16 vCPUs (AMD EPYC, Intel Xeon).", "r²SCAN+rVV10 relaxation of a slab in our DFT code, 5 runs (40 to 97 atoms): 29 to 173 s each on 16 vCPUs (AMD EPYC).", "r²SCAN+rVV10 single point of a slab in our DFT code, 5 runs (40 to 97 atoms): 14 to 117 s each on 16 vCPUs (AMD EPYC, Intel Xeon)."]}